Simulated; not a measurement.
{"series": "Ordered monolayers: R = octadecyl; bare anatase TiO₂(101); 2.58 molecules per nm²", "what_changes": "the head", "about": "These values are gathered from the members' own records, and the series may have further members that aren't given here. A pair of members is compared in the methods that have both. The methods disagree on it if two put it in opposite orders, each by more than any stated margin, and it's otherwise too close to tell if one is within that margin. Signs are counted likewise. A percentage is null where the mean size is within the margin. Agreement between methods doesn't show that they're right.", "quantities": [{"quantity": "the energy of the equation, per molecule, in eV", "methods_and_checks": ["Plane-wave PAW DFT in VASP 6.6.1, at 0 K with no vibrations. rev-vdW-DF2 relaxed the structures, and r²SCAN+rVV10, optB88-vdW and BEEF-vdW are single points on those. These calculations missed our marks against measured monolayers, as their changes of work function are off by 69 to 87%, mostly too negative, and their energies are unchecked. A second, harder search of 55 random layers found a packing over 0.1 eV lower for 3 of them, by up to 0.3 eV (16%). It moved their changes of work function, which depend strongly on the packing, by about 0.14 eV (12%) on average, and by up to 1.6 eV."], "members": [{"member": "R–COOH → RCOO* + H*", "rev-vdW-DF2": -2.68, "r²SCAN+rVV10": -2.87, "optB88-vdW": -3.42, "BEEF-vdW": -2.11}, {"member": "R–NH₂ → RNH₂*", "rev-vdW-DF2": -2.67, "r²SCAN+rVV10": -2.82, "optB88-vdW": -3.37, "BEEF-vdW": -2.15}, {"member": "R–OH → RO* + H*", "note": "Protons moved as it relaxed. In each cell the molecules have given none to the face, where by the equation they give 1. The values are of the relaxed structure.", "rev-vdW-DF2": -2.4, "r²SCAN+rVV10": -2.56, "optB88-vdW": -3.1, "BEEF-vdW": -1.85}, {"member": "R–PO(OH)₂ → RPO₃H* + H*", "rev-vdW-DF2": -3.66, "r²SCAN+rVV10": -3.95, "optB88-vdW": -4.43, "BEEF-vdW": -2.9}, {"member": "R–SH → RS* + H*", "note": "Protons moved as it relaxed. In each cell the molecules have given none to the face, where by the equation they give 1. The values are of the relaxed structure.", "rev-vdW-DF2": -2.27, "r²SCAN+rVV10": -2.38, "optB88-vdW": -2.98, "BEEF-vdW": -1.76}, {"member": "R–SO₃H → RSO₃* + H*", "rev-vdW-DF2": -3.28, "r²SCAN+rVV10": -3.58, "optB88-vdW": -4.07, "BEEF-vdW": -2.61}], "agreement": {"margin": 0.1, "all methods": {"on_each_member's_sign": {"agree": 6, "disagree": 0}, "on_each_pair's_order": {"agree": 13, "disagree": 0, "too_close_to_tell": 2}}, "r²SCAN+rVV10 against rev-vdW-DF2": {"on_each_member's_sign": {"agree": 6, "disagree": 0}, "on_each_pair's_order": {"agree": 14, "disagree": 0, "too_close_to_tell": 1}, "mean_difference": -0.2, "mean_absolute_difference_as_percent_of_the_mean_size": 7.1, "mean_absolute_difference_in_changes_between_members_as_percent_of_their_mean_size": 14.6}, "optB88-vdW against rev-vdW-DF2": {"on_each_member's_sign": {"agree": 6, "disagree": 0}, "on_each_pair's_order": {"agree": 14, "disagree": 0, "too_close_to_tell": 1}, "mean_difference": -0.735, "mean_absolute_difference_as_percent_of_the_mean_size": 26.0, "mean_absolute_difference_in_changes_between_members_as_percent_of_their_mean_size": 7.2}, "BEEF-vdW against rev-vdW-DF2": {"on_each_member's_sign": {"agree": 6, "disagree": 0}, "on_each_pair's_order": {"agree": 13, "disagree": 0, "too_close_to_tell": 2}, "mean_difference": 0.597, "mean_absolute_difference_as_percent_of_the_mean_size": 21.1, "mean_absolute_difference_in_changes_between_members_as_percent_of_their_mean_size": 17.9}}}, {"quantity": "the change of work function, in eV", "methods_and_checks": ["Plane-wave PAW DFT in VASP 6.6.1, at 0 K with no vibrations. rev-vdW-DF2 relaxed the structures, and r²SCAN+rVV10, optB88-vdW and BEEF-vdW are single points on those. These calculations missed our marks against measured monolayers, as their changes of work function are off by 69 to 87%, mostly too negative, and their energies are unchecked. A second, harder search of 55 random layers found a packing over 0.1 eV lower for 3 of them, by up to 0.3 eV (16%). It moved their changes of work function, which depend strongly on the packing, by about 0.14 eV (12%) on average, and by up to 1.6 eV."], "members": [{"member": "R–COOH → RCOO* + H*", "rev-vdW-DF2": -1.08, "r²SCAN+rVV10": -1.08, "optB88-vdW": -1.07, "BEEF-vdW": -1.01}, {"member": "R–NH₂ → RNH₂*", "rev-vdW-DF2": -1.81, "r²SCAN+rVV10": -1.83, "optB88-vdW": -1.81, "BEEF-vdW": -1.8}, {"member": "R–OH → RO* + H*", "note": "Protons moved as it relaxed. In each cell the molecules have given none to the face, where by the equation they give 1. The values are of the relaxed structure.", "rev-vdW-DF2": -1.32, "r²SCAN+rVV10": -1.34, "optB88-vdW": -1.32, "BEEF-vdW": -1.31}, {"member": "R–PO(OH)₂ → RPO₃H* + H*", "rev-vdW-DF2": -1.35, "r²SCAN+rVV10": -1.33, "optB88-vdW": -1.34, "BEEF-vdW": -1.29}, {"member": "R–SH → RS* + H*", "note": "Protons moved as it relaxed. In each cell the molecules have given none to the face, where by the equation they give 1. The values are of the relaxed structure.", "rev-vdW-DF2": -1.3, "r²SCAN+rVV10": -1.32, "optB88-vdW": -1.31, "BEEF-vdW": -1.3}, {"member": "R–SO₃H → RSO₃* + H*", "rev-vdW-DF2": -0.14, "r²SCAN+rVV10": -0.1, "optB88-vdW": -0.13, "BEEF-vdW": -0.07}], "agreement": {"margin": 0.3, "all methods": {"on_each_member's_sign": {"agree": 5, "disagree": 0, "too_close_to_tell": 1}, "on_each_pair's_order": {"agree": 9, "disagree": 0, "too_close_to_tell": 6}}, "r²SCAN+rVV10 against rev-vdW-DF2": {"on_each_member's_sign": {"agree": 5, "disagree": 0, "too_close_to_tell": 1}, "on_each_pair's_order": {"agree": 9, "disagree": 0, "too_close_to_tell": 6}, "mean_difference": 0.0, "mean_absolute_difference_as_percent_of_the_mean_size": 1.7, "mean_absolute_difference_in_changes_between_members_as_percent_of_their_mean_size": 4.8}, "optB88-vdW against rev-vdW-DF2": {"on_each_member's_sign": {"agree": 5, "disagree": 0, "too_close_to_tell": 1}, "on_each_pair's_order": {"agree": 9, "disagree": 0, "too_close_to_tell": 6}, "mean_difference": 0.00333, "mean_absolute_difference_as_percent_of_the_mean_size": 0.6, "mean_absolute_difference_in_changes_between_members_as_percent_of_their_mean_size": 1.5}, "BEEF-vdW against rev-vdW-DF2": {"on_each_member's_sign": {"agree": 5, "disagree": 0, "too_close_to_tell": 1}, "on_each_pair's_order": {"agree": 9, "disagree": 0, "too_close_to_tell": 6}, "mean_difference": 0.0367, "mean_absolute_difference_as_percent_of_the_mean_size": 3.1, "mean_absolute_difference_in_changes_between_members_as_percent_of_their_mean_size": 6.3}}}]}